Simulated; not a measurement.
{"material": "I4/mcm TiSb₂(110) on C2/c NdNbO₄(010)", "family": "metals on semiconductors and insulators", "design": {"substrate": "NdNbO4", "film": "TiSb2", "fit": 1}, "method": "One abrupt interface between two stoichiometric slabs in vacuum, at 0 K, with the film strained to the substrate. Indices are on the axes of each space group's standard setting. Each crystal was relaxed beforehand in r²SCAN+rVV10 in VASP. The learned potential PET-MAD ranked its faces and endings, and with D3 chose the arrangement, and but for magnetic metals and some other magnets set the film's thinning and inner displacements and each slab's far face, which DFT holds as they are. r²SCAN+rVV10 in our DFT code (PAW, 480 eV, dipole correction) relaxed up to 6 Å on each side of the interface, and the same atoms of each slab alone, for up to three pairs of endings. The values are those of the pair with the highest work of separation less the cost of its two cuts, which is the potential's less what the bare slabs gain in DFT. Band edges are those of the unstrained bulk crystals in HSE06, plus any spin–orbit shift from r²SCAN in VASP, lined up by the atoms' potentials in each slab's middle, and followed to the interface along any field there.", "check_against_measurements": {"summary": "The barriers were compared with published measurements on 249 pairs, whatever face was measured and with a pair's two barriers related by its measured gap, and were 0.45 eV off for electrons and 0.53 for holes (root mean square), with the largest misses on wide gaps. Their differences between two substrates under one metal beat predicting none, though for electrons only narrowly without the gaps of over 5 eV, but those between two metals on one substrate didn't: they were 0.44 eV off against 0.38, though 70% of those measured at 0.2 eV or more had the right sign. The works were compared with those of 62 pairs, mostly from liquid drops on ceramics or glass and then raised by 28% (the median by which the solid metals' calculated surface energies exceed their liquids' measured surface tensions), and were 0.76 J/m² too high on average, most of all on nitrides, SiC and diamond, and their differences were worse than predicting none (1.04 against 0.54 J/m²). The dipole is unchecked. Where two metals' barriers were calculated to differ by 0.65 eV or more, the measured difference was typically a third of that, so a ranking of metals is the calculation's, and may not hold in real contacts. The 25 electron barriers that were calculated at 0.6 eV or less, with 1.5 eV or more for holes, were 0.5 eV too low on average. About a fifth of the library was added after this comparison: most of its magnets, ordered alloys and semimetals, every crystal of over 24 atoms, and those with Pr, Nd or a noble gas. Eleven electron barriers with those metals, seven of them Cr's, were then 0.77 eV off, or 0.43 without Cr on BN, which was 2.2 eV too low. Three more were stopped unfinished.", "properties": {"electron barrier": {"bar": "missed, with an error in a change of substrate of 0.63 eV, against a bar of 0.40 and 1.31 for predicting no change", "least_change_taken_as_resolved": "0.65 eV"}, "hole barrier": {"bar": "missed, with an error in a change of substrate of 0.80 eV, against a bar of 0.40 and 1.71 for predicting no change", "least_change_taken_as_resolved": "0.8 eV"}}, "failed": {"a barrier's change between two metals on one substrate": "an error of 0.44 eV, against a bar of 0.40 and 0.38 for predicting no change", "work of separation": "an error in a change of 1.04 J/m², against a bar of 0.45 and 0.54 for predicting no change"}}, "known_limit": "Against measurements of liquid metals on crystals with a gap, this method's works of separation did worse than predicting no change. They are those of ideal, clean faces, and can be many times the measured ones, above all on diamond, SiC and nitrides.", "warnings": ["The 4f electrons of Nd are held in the core, as for a trivalent atom, by pslibrary's PAW files with an added f projector that was set by agreement with VASP.", "In real NdNbO₄, 4f levels can lie inside this gap, which may then be narrower by half an eV or more, and neither code has them.", "Nothing tests how far the two crystals would react in time, or whether this interface could be grown. Other faces, endings or oxygen contents can give very different values."], "caution": "Some of these results are doubtful; see the notes after them.", "substrate": {"formula": "NdNbO4", "space_group": "C2/c", "lattice_lengths_A": [7.228, 11.286, 5.157], "face": "(010)", "cells_in_the_ending": 1, "outer_planes_before_relaxing": "O₂, NdNb at 1.0 Å, O₂ at 2.0 Å, O₂ at 2.7 Å", "on_the_relaxed_bare_face": "each element's outermost atom lies at a depth of 0.0 Å for O, 0.9 Å for Nd and 1.1 Å for Nb", "hse06_gap_eV": 5.18, "r2scan_rvv10_gap_without_spin_orbit_coupling_eV": 4.12, "spin_orbit_coupling_included": true, "bare_ionisation_energy_eV": 8.05, "bare_electron_affinity_eV": 2.87}, "film": {"formula": "TiSb2", "space_group": "I4/mcm", "lattice_lengths_A": [6.677, 6.677, 5.785], "face": "(110)", "cells_in_the_ending": 1, "outer_planes_before_relaxing": "Sb, Ti₂ at 0.9 Å, Sb at 1.9 Å", "on_the_relaxed_bare_face": "each element's outermost atom lies at a depth of 0.0 Å for Sb and 1.0 Å for Ti", "note": "The lattice lengths are the unstrained crystal's, and the bare levels the strained film's.", "bare_work_function_eV": 4.78}, "fit": "2 cells of TiSb₂(110) on 2 of NdNbO₄(010), with [1-1-1] along [101], in 56.2 Å² and 132 atoms; the film is strained by +4.6% and −1.7% in the plane and −0.7% along its normal", "values": {"electron_barrier_eV": 1.09, "hole_barrier_eV": 4.09, "work_of_separation_J_per_m2": 0.95, "shortest_distance_across_A": 1.85, "interface_dipole_eV": 0.82}, "standard_errors": {}, "definitions": {"electron_barrier_eV": "The substrate's conduction edge less the Fermi level.", "hole_barrier_eV": "The Fermi level less the substrate's valence edge.", "work_of_separation_J_per_m2": "The energy to part the interface into two relaxed slabs, with the film still strained.", "shortest_distance_across_A": "The shortest distance between an atom of the substrate and one of the film.", "interface_dipole_eV": "How far joining raises the film's levels against the substrate's, from where a common vacuum level puts them."}, "search": ["the learned potential PET-MAD, with D3's dispersion, relaxed 32 placings of 2 pairs of endings, and has a work of separation of 1.03 J/m² for this one", "NdNbO₄ ends, before relaxing and in one cell of its face, in O₂, NdNb at 1.0 Å, O₂ at 2.0 Å, O₂ at 2.7 Å", "TiSb₂ ends, before relaxing and in one cell of its face, in Sb, Ti₂ at 0.9 Å, Sb at 1.9 Å", "the potential has no spin, and was given La in place of Nd"], "other_endings": ["in the same DFT with TiSb₂ ending in Sb₂, Sb at 1.4 Å, Ti₂ at 2.4 Å, which ranks 0.60 J/m² behind: electron barrier 2.35 eV, hole barrier 2.84 eV, dipole −0.20 eV and work of separation 0.36 J/m², with a bare work function of 5.02 eV for TiSb₂ and Sb–O nearest across (its joined cell's furthest atom, of Sb, moved 0.42 Å)"], "bonding": "shortest distance across 1.85 Å (Ti–O, the film's atom first); contacts within 1.17 times their covalent radii and 0.7 Å of both atoms' shortest: Ti–O 8.9 per nm² at 1.85–2.20 Å, Sb–Nb 3.6 per nm² at 2.99–3.02 Å, Sb–Nd 7.1 per nm² at 3.18–3.84 Å", "structure": {"cell_A": [[0.406, 5.447, 0.0], [-10.314, 0.0, 0.0], [0.0, 0.0, 50.4]], "symbols": "O O Nd Nb O O O O Nb Nd O O O O Nd Nb O O O O Nb Nd O O O O Nd Nb O O O O Nb Nd O O O O Nd Nb O O O O Nb Nd O O O O Nd Nb O O O O Nb Nd O O O O Nd Nb O O O O Nb Nd O O O O Nd Nb O O O O Nb Nd O O O O Nd Nb O O O O Nb Nd O O Sb Sb Sb Ti Ti Sb Sb Sb Sb Ti Ti Sb Sb Sb Sb Ti Ti Sb Sb Sb Sb Ti Ti Sb Sb Sb Sb Ti Ti Sb Sb Sb Sb Ti Ti Sb", "substrate_atoms": 96, "positions_from_the_learned_potential_A": [[0.08, 4.4, 7.47], [-2.25, 1.07, 7.47], [-3.67, 2.73, 8.35], [-1.29, 0.01, 8.61], [-2.12, 4.19, 9.41], [-0.05, 1.26, 9.41], [-2.7, 1.32, 10.2], [-4.62, 4.13, 10.2], [-3.87, 0.0, 10.98], [-1.08, 2.73, 11.31], [-5.04, 0.82, 12.16], [-2.3, 4.63, 12.16], [-2.48, 1.9, 13.22], [-4.85, 3.55, 13.22], [-1.29, 0.0, 14.1], [-3.66, 2.72, 14.38], [-4.8, 1.42, 15.2], [-2.52, 4.03, 15.2], [0.05, 4.03, 15.93], [-2.23, 1.42, 15.93], [-1.09, 2.72, 16.75], [-3.87, 0.0, 17.02], [-2.27, 3.55, 17.9], [0.1, 1.9, 17.9], [0.3, 4.62, 18.87], [-2.47, 0.83, 18.87], [-3.66, 2.72, 19.75], [-1.29, 0.0, 20.02], [-2.02, 4.14, 20.84], [-0.15, 1.31, 20.84], [-2.73, 1.31, 21.57], [-4.6, 4.14, 21.57], [-3.87, 0.0, 22.39], [-1.09, 2.72, 22.67], [-5.05, 0.83, 23.55], [-2.28, 4.62, 23.55], [-2.54, 1.94, 24.54], [-4.81, 3.53, 24.55], [-1.3, 0.01, 25.39], [-3.7, 2.72, 25.81], [-4.98, 1.48, 26.62], [-2.34, 3.93, 26.64], [0.13, 4.01, 27.25], [-2.43, 1.46, 27.09], [-1.13, 2.69, 27.95], [-3.33, 5.44, 28.37], [-2.34, 3.45, 29.34], [-1.01, 0.83, 29.13], [-5.08, 4.4, 7.47], [-7.4, 1.07, 7.47], [-8.82, 2.73, 8.35], [-6.45, 0.01, 8.61], [-7.27, 4.19, 9.41], [-5.21, 1.26, 9.41], [-7.86, 1.32, 10.2], [-9.78, 4.13, 10.2], [-9.02, 0.0, 10.98], [-6.24, 2.73, 11.31], [-10.19, 0.82, 12.16], [-7.46, 4.63, 12.16], [-7.64, 1.9, 13.22], [-10.01, 3.55, 13.22], [-6.45, 0.0, 14.1], [-8.82, 2.72, 14.38], [-9.96, 1.42, 15.2], [-7.68, 4.03, 15.2], [-5.1, 4.03, 15.93], [-7.38, 1.42, 15.93], [-6.24, 2.72, 16.75], [-9.02, 0.0, 17.02], [-7.43, 3.55, 17.9], [-5.06, 1.9, 17.9], [-4.85, 4.62, 18.87], [-7.63, 0.83, 18.87], [-8.82, 2.72, 19.75], [-6.45, 0.0, 20.02], [-7.18, 4.14, 20.84], [-5.31, 1.31, 20.84], [-7.88, 1.31, 21.57], [-9.76, 4.14, 21.57], [-9.02, 0.0, 22.39], [-6.24, 2.72, 22.67], [-10.21, 0.83, 23.55], [-7.43, 4.62, 23.55], [-7.67, 1.94, 24.61], [-9.94, 3.51, 24.63], [-6.03, 5.41, 25.44], [-8.79, 2.72, 25.85], [-10.09, 1.5, 26.71], [-7.57, 3.94, 26.77], [-4.9, 3.96, 27.21], [-7.51, 1.42, 27.19], [-6.19, 2.62, 28.1], [-9.03, 0.04, 28.36], [-7.28, 2.02, 29.73], [-4.79, 1.92, 29.21], [-10.0, 0.98, 42.93], [-1.08, 3.68, 42.93], [-7.98, 3.7, 41.67], [-8.22, 0.97, 40.61], [-0.17, 5.04, 40.55], [-0.38, 2.32, 39.74], [-7.32, 2.43, 38.27], [-8.7, 4.94, 38.28], [-0.38, 2.33, 36.85], [-0.18, 5.05, 35.95], [-8.22, 0.96, 35.91], [-8.01, 3.69, 35.13], [-10.0, 1.13, 33.63], [-1.07, 3.62, 33.67], [-7.79, 3.89, 32.27], [-8.12, 1.19, 31.39], [-0.71, 0.55, 30.92], [0.23, 3.15, 30.51], [-4.64, 3.71, 42.93], [-6.44, 0.96, 42.93], [-3.02, 0.98, 41.67], [-2.86, 3.7, 40.61], [-5.53, 2.32, 40.55], [-5.34, 5.05, 39.74], [-1.96, 5.15, 38.27], [-3.75, 2.22, 38.28], [-5.33, 5.05, 36.85], [-5.54, 2.33, 35.95], [-2.86, 3.69, 35.91], [-3.06, 0.97, 34.99], [-4.66, 3.73, 33.5], [-6.32, 0.86, 33.58], [-3.19, 0.86, 32.01], [-2.55, 3.52, 31.26], [-5.6, 2.14, 31.04], [-5.89, 4.75, 30.2]], "relaxed_positions_A": [[0.08, 4.4, 7.47], [-2.25, 1.07, 7.47], [-3.67, 2.73, 8.35], [-1.29, 0.01, 8.61], [-2.12, 4.19, 9.41], [-0.05, 1.26, 9.41], [-2.7, 1.32, 10.2], [-4.62, 4.13, 10.2], [-3.87, 0.0, 10.98], [-1.08, 2.73, 11.31], [-5.04, 0.82, 12.16], [-2.3, 4.63, 12.16], [-2.48, 1.9, 13.22], [-4.85, 3.55, 13.22], [-1.29, 0.0, 14.1], [-3.66, 2.72, 14.38], [-4.8, 1.42, 15.2], [-2.52, 4.03, 15.2], [0.05, 4.03, 15.93], [-2.23, 1.42, 15.93], [-1.09, 2.72, 16.75], [-3.87, 0.0, 17.02], [-2.27, 3.55, 17.9], [0.1, 1.9, 17.9], [0.3, 4.62, 18.87], [-2.47, 0.83, 18.87], [-3.66, 2.72, 19.75], [-1.29, 0.0, 20.02], [-2.02, 4.14, 20.84], [-0.15, 1.31, 20.84], [-2.73, 1.31, 21.57], [-4.6, 4.14, 21.57], [-3.87, 0.0, 22.39], [-1.09, 2.72, 22.67], [-5.05, 0.83, 23.55], [-2.28, 4.62, 23.55], [-2.51, 1.92, 24.47], [-4.84, 3.54, 24.47], [-1.29, 0.01, 25.35], [-3.7, 2.7, 25.69], [-4.93, 1.42, 26.46], [-2.37, 3.94, 26.5], [0.12, 4.0, 27.17], [-2.41, 1.45, 27.03], [-1.16, 2.71, 27.87], [-3.4, 5.42, 28.21], [-2.33, 3.55, 29.18], [-0.86, 0.92, 28.96], [-5.08, 4.4, 7.47], [-7.4, 1.07, 7.47], [-8.82, 2.73, 8.35], [-6.45, 0.01, 8.61], [-7.27, 4.19, 9.41], [-5.21, 1.26, 9.41], [-7.86, 1.32, 10.2], [-9.78, 4.13, 10.2], [-9.02, 0.0, 10.98], [-6.24, 2.73, 11.31], [-10.19, 0.82, 12.16], [-7.46, 4.63, 12.16], [-7.64, 1.9, 13.22], [-10.01, 3.55, 13.22], [-6.45, 0.0, 14.1], [-8.82, 2.72, 14.38], [-9.96, 1.42, 15.2], [-7.68, 4.03, 15.2], [-5.1, 4.03, 15.93], [-7.38, 1.42, 15.93], [-6.24, 2.72, 16.75], [-9.02, 0.0, 17.02], [-7.43, 3.55, 17.9], [-5.06, 1.9, 17.9], [-4.85, 4.62, 18.87], [-7.63, 0.83, 18.87], [-8.82, 2.72, 19.75], [-6.45, 0.0, 20.02], [-7.18, 4.14, 20.84], [-5.31, 1.31, 20.84], [-7.88, 1.31, 21.57], [-9.76, 4.14, 21.57], [-9.02, 0.0, 22.39], [-6.24, 2.72, 22.67], [-10.21, 0.83, 23.55], [-7.43, 4.62, 23.55], [-7.65, 1.91, 24.5], [-9.96, 3.54, 24.53], [-6.04, 5.41, 25.38], [-8.78, 2.72, 25.72], [-10.06, 1.49, 26.56], [-7.6, 3.97, 26.62], [-4.92, 3.96, 27.11], [-7.48, 1.42, 27.1], [-6.19, 2.63, 28.04], [-9.03, 0.04, 28.22], [-7.31, 2.06, 29.6], [-4.74, 1.93, 29.06], [-10.01, 0.98, 42.84], [-1.09, 3.68, 42.84], [-7.99, 3.7, 41.58], [-8.23, 0.97, 40.52], [-0.19, 5.04, 40.46], [-0.4, 2.32, 39.65], [-7.34, 2.43, 38.19], [-8.71, 4.94, 38.19], [-0.39, 2.32, 36.77], [-0.19, 5.05, 35.86], [-8.23, 0.96, 35.83], [-8.03, 3.68, 35.04], [-10.0, 1.1, 33.57], [-1.12, 3.56, 33.62], [-7.78, 3.93, 32.2], [-8.1, 1.25, 31.25], [-0.61, 0.65, 30.77], [0.23, 3.3, 30.48], [-4.65, 3.7, 42.84], [-6.45, 0.95, 42.84], [-3.04, 0.97, 41.58], [-2.87, 3.69, 40.52], [-5.55, 2.32, 40.46], [-5.35, 5.04, 39.65], [-1.98, 5.15, 38.19], [-3.76, 2.21, 38.19], [-5.35, 5.05, 36.77], [-5.55, 2.32, 35.86], [-2.87, 3.68, 35.83], [-3.06, 1.0, 34.9], [-4.63, 3.74, 33.39], [-6.31, 0.9, 33.47], [-3.14, 0.86, 31.88], [-2.55, 3.56, 31.16], [-5.55, 2.15, 30.91], [-5.86, 4.76, 30.11]], "largest_force_eV_per_A": 0.028}, "notes_on_the_results": {"warnings": ["The joined cell has rearranged, moving an atom of O in NdNbO₄ by 1.6 Å, and another search could end elsewhere."]}, "run_times": ["structure search with the learned potential PET-MAD and D3 (132 atoms): 188 s on 16 vCPUs (AMD EPYC).", "r²SCAN+rVV10 potentials and edges of a bulk crystal in our DFT code (12 atoms): 11 s on 16 vCPUs (Intel Xeon).", "HSE06 band edges of a bulk crystal in our DFT code (12 atoms): 70 s on 16 vCPUs (AMD EPYC).", "r²SCAN+rVV10 relaxation of a slab in our DFT code, 5 runs (36 to 132 atoms): 107 to 923 s each on 16 vCPUs (Intel Xeon).", "r²SCAN+rVV10 single point of a slab in our DFT code, 5 runs (36 to 132 atoms): 71 to 987 s each on 16 vCPUs (Intel Xeon)."]}